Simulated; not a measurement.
{"series": "Competing phases: a (001) superlattice of rutile TiO₂ and SnO₂, stress-free", "what_changes": "the number of planes of each", "about": "These values are gathered from the members' own records, and the series may have further members that aren't given here. A pair of members is compared in the methods that have both. The methods disagree on it if two put it in opposite orders, each by more than any stated margin, and it's otherwise too close to tell if one is within that margin. Signs are counted likewise. A percentage is null where the mean size is within the margin. Agreement between methods doesn't show that they're right.", "quantities": [{"quantity": "its energy over the compounds into which it could split, in meV per formula unit", "methods_and_checks": ["DFT in VASP at 0 K, in small ordered cells, from structures that the learned potential PET-MAD proposed. Each functional has its own relaxations, but for HSE06, which is on the r²SCAN+rVV10 structures. For such cells it has no check against measurements."], "members": [{"member": "7 and 1", "r²SCAN+rVV10": 35.0, "PBEsol": 36.1, "LDA": 39.7, "HSE06": 34.3}, {"member": "5 and 1", "r²SCAN+rVV10": 47.0, "PBEsol": 48.9, "LDA": 53.0, "HSE06": 46.9}, {"member": "3 and 1", "r²SCAN+rVV10": 71.2, "PBEsol": 73.5, "LDA": 81.8, "HSE06": 68.9}, {"member": "2 and 1", "r²SCAN+rVV10": 87.7, "PBEsol": 93.3, "LDA": 99.7, "HSE06": 86.2}, {"member": "1 and 1", "r²SCAN+rVV10": 53.4, "PBEsol": 52.7, "LDA": 59.0, "HSE06": 51.0}, {"member": "2 and 2", "r²SCAN+rVV10": 108.7, "PBEsol": 114.9, "LDA": 122.4, "HSE06": 109.9}, {"member": "3 and 3", "r²SCAN+rVV10": 77.7, "PBEsol": 80.6, "LDA": 87.2, "HSE06": 79.6}, {"member": "1 and 3", "r²SCAN+rVV10": 67.0, "PBEsol": 70.6, "LDA": 75.4, "HSE06": 68.2}], "agreement": {"margin": 1.5, "all methods": {"on_each_member's_sign": {"agree": 8, "disagree": 0}, "on_each_pair's_order": {"agree": 27, "disagree": 0, "too_close_to_tell": 1}}, "PBEsol against r²SCAN+rVV10": {"on_each_member's_sign": {"agree": 8, "disagree": 0}, "on_each_pair's_order": {"agree": 28, "disagree": 0}, "mean_difference": 2.86, "mean_absolute_difference_as_percent_of_the_mean_size": 4.4, "mean_absolute_difference_in_changes_between_members_as_percent_of_their_mean_size": 9.6}, "LDA against r²SCAN+rVV10": {"on_each_member's_sign": {"agree": 8, "disagree": 0}, "on_each_pair's_order": {"agree": 28, "disagree": 0}, "mean_difference": 8.81, "mean_absolute_difference_as_percent_of_the_mean_size": 12.9, "mean_absolute_difference_in_changes_between_members_as_percent_of_their_mean_size": 13.8}, "HSE06 against r²SCAN+rVV10": {"on_each_member's_sign": {"agree": 8, "disagree": 0}, "on_each_pair's_order": {"agree": 27, "disagree": 0, "too_close_to_tell": 1}, "mean_difference": -0.338, "mean_absolute_difference_as_percent_of_the_mean_size": 2.1, "mean_absolute_difference_in_changes_between_members_as_percent_of_their_mean_size": 7.1}}}]}